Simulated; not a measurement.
{"series": "Thermal ALD on NiSi(010) from NiCp(NO)", "what_changes": "the co-reactant", "about": "These values are gathered from the members' own records, and the series may have further members that aren't given here. A pair of members is compared in the methods that have both. The methods disagree on it if two put it in opposite orders, each by more than any stated margin, and it's otherwise too close to tell if one is within that margin. Signs are counted likewise. A percentage is null where the mean size is within the margin. Agreement between methods doesn't show that they're right.", "quantities": [{"quantity": "the width of the film's window of self-limited growth up to 400 °C, in K (25 for each temperature in it)", "methods_and_checks": ["Our own mean-field simulations of thermal ALD on one face of the film, every 25 °C from 50 to 650 °C, with rate constants from plane-wave DFT: rev-vdW-DF2's structures and vibrations, and each functional's single points. Doses are 10 Pa of the precursor for 2 s and 100 Pa of each co-reactant for 10 s. optB88-vdW is close kin to rev-vdW-DF2, and RPBE has no dispersion, which can give a molecule a false barrier to landing. The model has only the film's own surface and buries free carbon only where a quantity says so, so it can miss the decomposition that ends a real window. It assumes that by-products never return, so that an uphill cycle can run, that a dose of Si or B limits itself, and that just one layer of a compound film can react in a cycle, and mixes freely. It also assumes that H and a co-reactant's own species don't crowd the precursor's, though in DFT's layers they do. Many windows rest on that, so a note gives rev-vdW-DF2's value with shared crowding where it differs. Each cycle has its own list of steps, whose choice can change a carbon-bearing precursor's growth hundreds of times, and decide whether there is any. A full layer can jam, since a step's products need their whole size in it, which can give a false lack of growth. Growth can be very sensitive to those sizes: making one residue 7% smaller cut one cycle's a hundredfold, and giving fragments that differ only in H their own sizes, in place of one, moved some onsets by over 200 K, in several functionals alike. Growth counts as the film's where it's near its composition, the precursor doesn't go on depositing with its residues, and no one foreign solid stays favoured, with over one atom a nm² of its foreign elements on the face, through all the doses (in unlimited growth, the precursor's) of the last cycle, or of most of the last ones where they swing. One usually is after some dose, so a real film may be impure. Growth doesn't count as self-limited where a longer dose of the precursor, or of a co-reactant with Al or Zn, was found to raise the deposit steeply, to several layers. All four functionals put every checked deposition from a halide, a carbonyl or RuO4 too far uphill, by about half of its enthalpy's mean size, so a lack of growth, or etching, may be false even where they agree. This model missed our pass mark against published processes (70% of each outcome right, and temperatures within 50 K, better than guessing their median and 75% in order). So did an earlier version, whose cases guided its changes. It ran at its own doses, on flat faces, and is fitted to no case, but wasn't built blind to any. Growth counted, self-limited or not, at any temperature that the paper tried, unless one foreign solid stayed favoured. The figures are rev-vdW-DF2's. Its new cases are too few for a pass. Of 6 processes that grew the metal, it grew it in 3, but all of those are just old cases with one more dose. In 6 that grew an oxide or a nitride, it grew no metal, but nothing else either. For 7 precursors, its temperatures of decomposition were a mean 219 K from the published ones (42% of the absolute temperature; +162 K with its sign), or 120 K (23%; +40 K) if their carbon can become graphite, against 85 K for guessing their median. Many of the published ones are only upper bounds, and one is disputed. On the old cases, which are no test of the changes, it grew the metal in 19 of the 24 that did (RPBE in 4, and rev-vdW-DF2 in 2 if every adsorbate crowds every other), and wrongly in 3 of the 11 that didn't. It was off by 78 K (16%; +58 K) in 18 lowest reported temperatures of growth, against 47 K for guessing, and by 267 K (50%; +255 K) in 8 of decomposition, or 126 K (24%; +37 K) with graphite, against 86 K. Temperatures outside 50 to 650 °C count as those ends, and without graphite 9 of the 15 precursors didn't decompose below 650 °C. Most of the processes that grew the metal burn the ligands of Ru, Rh or Ir, and none confirms the model's growth from a chloride, or of a silicide or an aluminide. The model also missed our pass mark on published processes for Co, Cu, Ni, Pt, W and four nitrides, with no silicide or aluminide among them. They were listed beforehand, but the model was then changed after runs on closely related cycles, and a few weren't calculated. In rev-vdW-DF2 it grew the metal in 13 of 15 that did (7 if every adsorbate crowds every other, and 4 in RPBE), though two of those were only a Cu precursor's own decomposition. The count stayed at 13 until more of nitrogen's steps were added, which made it 14, but that came after these results had been seen, so the gain is no test. It grew the metal in just 2 of 12 more that had been set aside as poorer tests. It grew a conducting nitride in 2 of 10 that did, and only from 450 °C. Of 28 that gave an oxide, another nitride or nothing, it wrongly grew the conductor in 11 (4 with that crowding), and nothing in 14. With O₂ or O₃ as the only co-reactant, all 12 processes of Co, Cu, Ni and W really gave oxides, but it gave the metal in 7. It was off by a mean 122 K (23% of the absolute temperature; +89 K with its sign) in 11 lowest reported temperatures of growth, most of all on the nitrides, against 79 K for guessing their median. In 11 temperatures of decomposition, many only bounds and none on Cu or Ni, it was off by 264 K (51%; +264 K), or 135 K (26%; +84 K) with graphite, against 66 K. Those figures count as 650 °C the 2 that didn't grow below that, and the 7 that didn't decompose (1 with graphite)."], "members": [{"member": "Si2Cl6 and then H2", "note": "Any metal from the precursor by itself grows at this compound face's rates, though it would soon cover the face, so such growth may be false. The precursor's carbon has no sink in the model's main runs, so any that stays shuts the face, and limits the growth by assumption. A lack of deposition by the precursor alone, or a window's upper end, is therefore no sign that it's stable. In the other limit, if its carbon can also become graphite with no barrier, which may be too easy, the precursor alone still stops up to 650 °C in rev-vdW-DF2. Other residues, or fragments that don't reach bare C, can still shut the face, so that is no sign of stability either. Near or below the simulated amounts of O*, DFT's layers rebuild the face or react, so their saturation is unsure, and a real face may go on reacting.", "rev-vdW-DF2": 0.0, "r²SCAN+rVV10": 0.0, "optB88-vdW": 0.0, "RPBE": 0.0}, {"member": "Si2H6", "note": "Any metal from the precursor by itself grows at this compound face's rates, though it would soon cover the face, so such growth may be false. The precursor's carbon has no sink in the model's main runs, so any that stays shuts the face, and limits the growth by assumption. A lack of deposition by the precursor alone, or a window's upper end, is therefore no sign that it's stable. In the other limit, if its carbon can also become graphite with no barrier, which may be too easy, the precursor alone still stops up to 650 °C in rev-vdW-DF2. Other residues, or fragments that don't reach bare C, can still shut the face, so that is no sign of stability either.", "rev-vdW-DF2": 0.0, "r²SCAN+rVV10": 0.0, "optB88-vdW": 0.0, "RPBE": 0.0}, {"member": "Si3H8", "note": "Any metal from the precursor by itself grows at this compound face's rates, though it would soon cover the face, so such growth may be false. The precursor's carbon has no sink in the model's main runs, so any that stays shuts the face, and limits the growth by assumption. A lack of deposition by the precursor alone, or a window's upper end, is therefore no sign that it's stable. In the other limit, if its carbon can also become graphite with no barrier, which may be too easy, the precursor alone still stops up to 650 °C in rev-vdW-DF2. Other residues, or fragments that don't reach bare C, can still shut the face, so that is no sign of stability either.", "rev-vdW-DF2": 0.0, "r²SCAN+rVV10": 0.0, "optB88-vdW": 0.0, "RPBE": 0.0}, {"member": "SiCl4 and then H2", "note": "Any metal from the precursor by itself grows at this compound face's rates, though it would soon cover the face, so such growth may be false. The precursor's carbon has no sink in the model's main runs, so any that stays shuts the face, and limits the growth by assumption. A lack of deposition by the precursor alone, or a window's upper end, is therefore no sign that it's stable. In the other limit, if its carbon can also become graphite with no barrier, which may be too easy, the precursor alone still stops up to 650 °C in rev-vdW-DF2. Other residues, or fragments that don't reach bare C, can still shut the face, so that is no sign of stability either. Near or below the simulated amounts of O*, DFT's layers rebuild the face or react, so their saturation is unsure, and a real face may go on reacting.", "rev-vdW-DF2": 0.0, "r²SCAN+rVV10": 0.0, "optB88-vdW": 0.0, "RPBE": 0.0}, {"member": "SiH2Cl2", "note": "Any metal from the precursor by itself grows at this compound face's rates, though it would soon cover the face, so such growth may be false. The precursor's carbon has no sink in the model's main runs, so any that stays shuts the face, and limits the growth by assumption. A lack of deposition by the precursor alone, or a window's upper end, is therefore no sign that it's stable. In the other limit, if its carbon can also become graphite with no barrier, which may be too easy, the precursor alone still stops up to 650 °C in rev-vdW-DF2. Other residues, or fragments that don't reach bare C, can still shut the face, so that is no sign of stability either.", "rev-vdW-DF2": 0.0, "r²SCAN+rVV10": 0.0, "optB88-vdW": 0.0, "RPBE": 0.0}, {"member": "SiH2I2", "note": "Any metal from the precursor by itself grows at this compound face's rates, though it would soon cover the face, so such growth may be false. The precursor's carbon has no sink in the model's main runs, so any that stays shuts the face, and limits the growth by assumption. A lack of deposition by the precursor alone, or a window's upper end, is therefore no sign that it's stable. In the other limit, if its carbon can also become graphite with no barrier, which may be too easy, the precursor alone still stops up to 650 °C in rev-vdW-DF2. Other residues, or fragments that don't reach bare C, can still shut the face, so that is no sign of stability either. ", "rev-vdW-DF2": 0.0, "r²SCAN+rVV10": 0.0, "optB88-vdW": 0.0, "RPBE": 0.0}, {"member": "SiH3CH3", "note": "Any metal from the precursor by itself grows at this compound face's rates, though it would soon cover the face, so such growth may be false. The precursor's carbon has no sink in the model's main runs, so any that stays shuts the face, and limits the growth by assumption. A lack of deposition by the precursor alone, or a window's upper end, is therefore no sign that it's stable. In the other limit, if its carbon can also become graphite with no barrier, which may be too easy, the precursor alone still stops up to 650 °C in rev-vdW-DF2. Other residues, or fragments that don't reach bare C, can still shut the face, so that is no sign of stability either.", "rev-vdW-DF2": 0.0, "r²SCAN+rVV10": 0.0, "optB88-vdW": 0.0, "RPBE": 0.0}, {"member": "SiH3Cl", "note": "Any metal from the precursor by itself grows at this compound face's rates, though it would soon cover the face, so such growth may be false. The precursor's carbon has no sink in the model's main runs, so any that stays shuts the face, and limits the growth by assumption. A lack of deposition by the precursor alone, or a window's upper end, is therefore no sign that it's stable. In the other limit, if its carbon can also become graphite with no barrier, which may be too easy, the precursor alone still stops up to 650 °C in rev-vdW-DF2. Other residues, or fragments that don't reach bare C, can still shut the face, so that is no sign of stability either.", "rev-vdW-DF2": 0.0, "r²SCAN+rVV10": 0.0, "optB88-vdW": 0.0, "RPBE": 0.0}, {"member": "SiH3N(CH3)2", "note": "Any metal from the precursor by itself grows at this compound face's rates, though it would soon cover the face, so such growth may be false. The precursor's carbon has no sink in the model's main runs, so any that stays shuts the face, and limits the growth by assumption. A lack of deposition by the precursor alone, or a window's upper end, is therefore no sign that it's stable. In the other limit, if its carbon can also become graphite with no barrier, which may be too easy, the precursor alone still stops up to 650 °C in rev-vdW-DF2. Other residues, or fragments that don't reach bare C, can still shut the face, so that is no sign of stability either. Near or below the simulated amounts of N* and O*, DFT's layers rebuild the face or react, so their saturation is unsure, and a real face may go on reacting.", "rev-vdW-DF2": 0.0, "r²SCAN+rVV10": 0.0, "optB88-vdW": 0.0, "RPBE": 0.0}, {"member": "SiH4", "note": "Any metal from the precursor by itself grows at this compound face's rates, though it would soon cover the face, so such growth may be false. The precursor's carbon has no sink in the model's main runs, so any that stays shuts the face, and limits the growth by assumption. A lack of deposition by the precursor alone, or a window's upper end, is therefore no sign that it's stable. In the other limit, if its carbon can also become graphite with no barrier, which may be too easy, the precursor alone still stops up to 650 °C in rev-vdW-DF2. Other residues, or fragments that don't reach bare C, can still shut the face, so that is no sign of stability either.", "rev-vdW-DF2": 0.0, "r²SCAN+rVV10": 0.0, "optB88-vdW": 0.0, "RPBE": 0.0}, {"member": "SiH4 and then H2", "note": "Any metal from the precursor by itself grows at this compound face's rates, though it would soon cover the face, so such growth may be false. The precursor's carbon has no sink in the model's main runs, so any that stays shuts the face, and limits the growth by assumption. A lack of deposition by the precursor alone, or a window's upper end, is therefore no sign that it's stable. In the other limit, if its carbon can also become graphite with no barrier, which may be too easy, the precursor alone still stops up to 650 °C in rev-vdW-DF2. Other residues, or fragments that don't reach bare C, can still shut the face, so that is no sign of stability either. Near or below the simulated amounts of O*, DFT's layers rebuild the face or react, so their saturation is unsure, and a real face may go on reacting.", "rev-vdW-DF2": 0.0, "r²SCAN+rVV10": 0.0, "optB88-vdW": 0.0, "RPBE": 0.0}, {"member": "SiHCl3 and then H2", "note": "Any metal from the precursor by itself grows at this compound face's rates, though it would soon cover the face, so such growth may be false. The precursor's carbon has no sink in the model's main runs, so any that stays shuts the face, and limits the growth by assumption. A lack of deposition by the precursor alone, or a window's upper end, is therefore no sign that it's stable. In the other limit, if its carbon can also become graphite with no barrier, which may be too easy, the precursor alone still stops up to 650 °C in rev-vdW-DF2. Other residues, or fragments that don't reach bare C, can still shut the face, so that is no sign of stability either. Near or below the simulated amounts of Ni* and O*, DFT's layers rebuild the face or react, so their saturation is unsure, and a real face may go on reacting.", "rev-vdW-DF2": 0.0, "r²SCAN+rVV10": 0.0, "optB88-vdW": 0.0, "RPBE": 0.0}], "agreement": {"margin": 25.0, "all methods but RPBE": {"on_each_member's_sign": {"agree": 0, "disagree": 0, "too_close_to_tell": 12}, "on_each_pair's_order": {"agree": 0, "disagree": 0, "too_close_to_tell": 66}}, "all methods": {"on_each_member's_sign": {"agree": 0, "disagree": 0, "too_close_to_tell": 12}, "on_each_pair's_order": {"agree": 0, "disagree": 0, "too_close_to_tell": 66}}, "r²SCAN+rVV10 against rev-vdW-DF2": {"on_each_member's_sign": {"agree": 0, "disagree": 0, "too_close_to_tell": 12}, "on_each_pair's_order": {"agree": 0, "disagree": 0, "too_close_to_tell": 66}, "mean_difference": 0.0, "mean_absolute_difference_as_percent_of_the_mean_size": null, "mean_absolute_difference_in_changes_between_members_as_percent_of_their_mean_size": null}, "optB88-vdW against rev-vdW-DF2": {"on_each_member's_sign": {"agree": 0, "disagree": 0, "too_close_to_tell": 12}, "on_each_pair's_order": {"agree": 0, "disagree": 0, "too_close_to_tell": 66}, "mean_difference": 0.0, "mean_absolute_difference_as_percent_of_the_mean_size": null, "mean_absolute_difference_in_changes_between_members_as_percent_of_their_mean_size": null}, "RPBE against rev-vdW-DF2": {"on_each_member's_sign": {"agree": 0, "disagree": 0, "too_close_to_tell": 12}, "on_each_pair's_order": {"agree": 0, "disagree": 0, "too_close_to_tell": 66}, "mean_difference": 0.0, "mean_absolute_difference_as_percent_of_the_mean_size": null, "mean_absolute_difference_in_changes_between_members_as_percent_of_their_mean_size": null}}}]}